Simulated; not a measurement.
{"series": "Ordered monolayers: R–NH₂ → RNH₂*; bare WC(0001), ending in W; 3.42 molecules per nm²", "what_changes": "the tail", "about": "These values are gathered from the members' own records, and the series may have further members that aren't given here. A pair of members is compared in the methods that have both. The methods disagree on it if two put it in opposite orders, each by more than any stated margin, and it's otherwise too close to tell if one is within that margin. Signs are counted likewise. A percentage is null where the mean size is within the margin. Agreement between methods doesn't show that they're right.", "quantities": [{"quantity": "the energy of the equation, per molecule, in eV", "methods_and_checks": ["Plane-wave PAW DFT in VASP 6.6.1, at 0 K with no vibrations. rev-vdW-DF2 relaxed the structures, and r²SCAN+rVV10, optB88-vdW and BEEF-vdW are single points on those. These calculations missed our marks against measured monolayers, as their changes of work function are off by 69 to 87%, mostly too negative, and their energies are unchecked. A second, harder search of 55 random layers found a packing over 0.1 eV lower for 3 of them, by up to 0.3 eV (16%). It moved their changes of work function, which depend strongly on the packing, by about 0.14 eV (12%) on average, and by up to 1.6 eV."], "members": [{"member": "R = phenyl", "note": "A ring has leant over, and binds the metal through its own carbons, so its values are unlike an upright layer's, which in BEEF-vdW is often the lower.", "rev-vdW-DF2": -2.23, "r²SCAN+rVV10": -2.36, "optB88-vdW": -1.99, "BEEF-vdW": -1.02}, {"member": "R = 1H,1H,2H,2H-perfluorodecyl", "rev-vdW-DF2": -1.97, "r²SCAN+rVV10": -2.17, "optB88-vdW": -2.44, "BEEF-vdW": -1.89}], "agreement": {"margin": 0.1, "all methods": {"on_each_member's_sign": {"agree": 2, "disagree": 0}, "on_each_pair's_order": {"agree": 0, "disagree": 1}}, "r²SCAN+rVV10 against rev-vdW-DF2": {"on_each_member's_sign": {"agree": 2, "disagree": 0}, "on_each_pair's_order": {"agree": 1, "disagree": 0}, "mean_difference": -0.165, "mean_absolute_difference_as_percent_of_the_mean_size": 7.9, "mean_absolute_difference_in_changes_between_members_as_percent_of_their_mean_size": 26.9}, "optB88-vdW against rev-vdW-DF2": {"on_each_member's_sign": {"agree": 2, "disagree": 0}, "on_each_pair's_order": {"agree": 0, "disagree": 1}, "mean_difference": -0.115, "mean_absolute_difference_as_percent_of_the_mean_size": 16.9, "mean_absolute_difference_in_changes_between_members_as_percent_of_their_mean_size": 273.1}, "BEEF-vdW against rev-vdW-DF2": {"on_each_member's_sign": {"agree": 2, "disagree": 0}, "on_each_pair's_order": {"agree": 0, "disagree": 1}, "mean_difference": 0.645, "mean_absolute_difference_as_percent_of_the_mean_size": 30.7, "mean_absolute_difference_in_changes_between_members_as_percent_of_their_mean_size": 434.6}}}, {"quantity": "the change of work function, in eV", "methods_and_checks": ["Plane-wave PAW DFT in VASP 6.6.1, at 0 K with no vibrations. rev-vdW-DF2 relaxed the structures, and r²SCAN+rVV10, optB88-vdW and BEEF-vdW are single points on those. These calculations missed our marks against measured monolayers, as their changes of work function are off by 69 to 87%, mostly too negative, and their energies are unchecked. A second, harder search of 55 random layers found a packing over 0.1 eV lower for 3 of them, by up to 0.3 eV (16%). It moved their changes of work function, which depend strongly on the packing, by about 0.14 eV (12%) on average, and by up to 1.6 eV."], "members": [{"member": "R = phenyl", "note": "A ring has leant over, and binds the metal through its own carbons, so its values are unlike an upright layer's, which in BEEF-vdW is often the lower.", "rev-vdW-DF2": -2.66, "r²SCAN+rVV10": -2.98, "optB88-vdW": -2.63, "BEEF-vdW": -2.56}, {"member": "R = 1H,1H,2H,2H-perfluorodecyl", "rev-vdW-DF2": -1.34, "r²SCAN+rVV10": -1.45, "optB88-vdW": -1.33, "BEEF-vdW": -1.24}], "agreement": {"margin": 0.3, "all methods": {"on_each_member's_sign": {"agree": 2, "disagree": 0}, "on_each_pair's_order": {"agree": 1, "disagree": 0}}, "r²SCAN+rVV10 against rev-vdW-DF2": {"on_each_member's_sign": {"agree": 2, "disagree": 0}, "on_each_pair's_order": {"agree": 1, "disagree": 0}, "mean_difference": -0.215, "mean_absolute_difference_as_percent_of_the_mean_size": 10.7, "mean_absolute_difference_in_changes_between_members_as_percent_of_their_mean_size": 15.9}, "optB88-vdW against rev-vdW-DF2": {"on_each_member's_sign": {"agree": 2, "disagree": 0}, "on_each_pair's_order": {"agree": 1, "disagree": 0}, "mean_difference": 0.02, "mean_absolute_difference_as_percent_of_the_mean_size": 1.0, "mean_absolute_difference_in_changes_between_members_as_percent_of_their_mean_size": 1.5}, "BEEF-vdW against rev-vdW-DF2": {"on_each_member's_sign": {"agree": 2, "disagree": 0}, "on_each_pair's_order": {"agree": 1, "disagree": 0}, "mean_difference": 0.1, "mean_absolute_difference_as_percent_of_the_mean_size": 5.0, "mean_absolute_difference_in_changes_between_members_as_percent_of_their_mean_size": 0.0}}}]}